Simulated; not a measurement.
{"property": "binding of a point defect to a dislocation", "host": "Pt", "host_structure": "fcc", "dislocation": "1/2⟨110⟩ edge dislocation", "burgers_vector": "1/2⟨110⟩, 2.77 Å long", "line": "⟨112⟩", "glide_plane": "{111}", "defect": "Cu in place of Pt", "series": ["Substitutes for Pt, and its vacancy, at the 1/2⟨110⟩ edge dislocation in Pt, by defect", "Cu in place of Pt at the dislocations of Pt, by dislocation", "Substitutional Cu at the 1/2⟨110⟩ edge dislocation in fcc elements, by host"], "definition": "The defect's energy in the perfect crystal less that at its best place found at the core, each over the same cell without it, so that a positive value means attraction. The defect is defined by the atoms added and removed, and may take any shape.", "cell": "A periodic cell of 744 atoms, 9.6 Å long along the line, has two straight dislocations of opposite sign. Each lies 25 Å from the nearest other, and the cell was strained to cancel its mean normal stresses across the line, which leaves shear stresses of up to 0.5 GPa. Like dislocations repeat every 43 Å on a glide plane, which makes a split or spread core narrower than a lone one. One dislocation takes the defect.", "method": "Plane-wave PAW DFT in our DFT code, at 0 K, with no vibrations or spin–orbit coupling. Every run has a cutoff of 330 eV (the middle of its fade, and below the program's default for many elements), with our DFT code's larger frozen core for Pt, and Gaussian smearing of 0.25 eV. PBEsol relaxed the structures, at its own lattice. The values in r²SCAN and RPBE are single points on those, scaled to each one's own volume. Each supercell's energy follows our DFT code's search for lower electronic states, magnetic ones included. The reference is a perfect supercell of 288 atoms with the same length along the line. Forces are under 0.02 eV/Å, with the atoms over 11 Å across the line from the defect held, on a 1×1×2 k-mesh that is shifted by a quarter step. Half-shifted meshes of 2×2×7 and 3×3×7 in the two cells, run from the same moments with no new search, change PBEsol's binding by +0.01 eV, which is added to each method's value. They also decide between places within 0.08 eV.", "search": "At the core the learned potential PET-MAD made 47 relaxations, from unlike sites and from random leaps. DFT relaxed 6 structures: the lowest of those and some sites picked for their strain or bonding. The perfect crystal was searched likewise, with 1 in DFT.", "known_errors": "This kind of calculation narrowly missed its check against measurements. r²SCAN gave 9 of 13 bindings within a factor of 1.5 (median error 18%), while H in Al, N in Fe, O in Ta and Ag in Al were 36 to 70% too weak. Differences between like cases had 13 of 16 signs right, but a median error of 53%, where 50% was allowed. That covers only the hosts Al, Fe, Ni, Cu, Ag, Ta and W. In a test with embedded-atom potentials, this cell bound a vacancy 16% more strongly in Al and 26% more strongly in Cu than a cell over twice as wide. In 5 DFT repeats, a line at least half as long again changed the binding by 0.015 eV (3%) on average. In 11 random cases, a search twice as wide and from another seed changed none by over 0.03 eV (3%). On nine bindings in Al, Cu, Mo and W, eight of them in smaller cells, r²SCAN in VASP differed by 0.012 eV (2%) on average, and by at most 0.035 eV (9%). On 27 in Al, Nb and Ta it differed by 0.029 eV (4%) on average, and most for Fe, whose moments differed too: by 0.12 eV (14%) in Ta, and by 0.23 eV in Nb, where our DFT code found no binding. In 58 tests of r²SCAN, PBEsol and RPBE on small cells, these settings gave forces within 0.5% of those at 600 eV with the default cores.", "binding_energy_eV": {"PBEsol": 0.04, "r²SCAN": 0.0, "RPBE": 0.01}, "agreement": "At least one is within 0.03 eV of zero, so the sign is unsure. They span 0.04 eV, or 240% of their mean size.", "by_place": {"about": "PBEsol's binding at each unlike place that it relaxed, on the relaxations' mesh, plus the finer meshes' change of the best place's binding. So the other rows can be 0.1 eV off.", "columns": ["x from the core's middle (Å)", "y", "the clean site's volume (% over the crystal's)", "nearest atoms", "binding (eV)"], "rows": [[-0.4, -1.0, -1.0, "12 Pt at 2.54–3.03 Å", 0.04], [-0.5, -3.3, -0.8, "12 Pt at 2.65–2.84 Å", 0.04], [7.8, -12.2, -0.1, "12 Pt at 2.72–2.75 Å", 0.0, "between the dislocations"], [-3.1, -1.0, -1.6, "11 Pt at 2.55–2.80 Å", -0.01], [3.5, -1.0, -1.5, "11 Pt at 2.55–2.79 Å", -0.02], [-0.5, 1.3, 8.3, "12 Pt at 2.60–3.11 Å", -0.1]]}, "structures_in_PBEsol": {"about": "Of the main states. Atoms are given in Å from the guest, with z along the line, and at the core y normal to {111}. The crystal's nearest neighbours are 2.77 Å apart. A Löwdin charge depends on its basis, and suits only a comparison of the two places.", "clean_core": {"atoms_unlike_the_crystal's_by_common_neighbour_analysis_in_4.80_ang_of_line": {"hcp": 6, "other": 8}}, "at_the_core": {"ang_from_the_core's_middle": 1.1, "side": "the extra half-plane's (compressed)", "clean_site's_Voronoi_volume_percent_over_the_crystal's": -1.0, "nearest_atoms": "12 Pt at 2.54–3.03 Å", "ang_off_its_site": 0.01, "host_atoms_that_moved_over_0.3_bonds": 0, "Lowdin_charge_e": 0.49, "moment_added_to_the_cell_muB": 0.0, "atoms": ["Cu 0.00 0.00 0.00", "Pt 2.54 -0.01 0.05", "Pt -2.54 0.01 0.09", "Pt -0.07 2.24 1.36", "Pt -1.28 -0.02 -2.34", "Pt 1.29 -0.01 -2.36", "Pt 1.29 0.00 2.39", "Pt -1.29 -0.02 2.42", "Pt 1.32 -2.32 -0.70", "Pt -1.35 -2.31 -0.69", "Pt -0.01 -2.31 1.68", "Pt 1.50 2.28 -1.04", "Pt -1.65 2.30 -1.09", "Pt -0.01 -2.34 -3.11", "Pt 2.67 -2.32 1.71", "Pt -2.70 -2.30 1.72", "Pt 3.09 2.30 1.26", "Pt -0.07 2.28 -3.41"]}, "in_the_perfect_crystal": {"nearest_atoms": "12 Pt at 2.73–2.74 Å", "ang_off_its_site": 0.0, "host_atoms_that_moved_over_0.3_bonds": 0, "Lowdin_charge_e": 0.5, "moment_added_to_the_cell_muB": 0.0, "atoms": ["Cu 0.00 0.00 0.00", "Pt 2.73 0.00 0.00", "Pt -2.73 0.00 0.00", "Pt 0.00 -2.23 1.58", "Pt 0.00 2.23 -1.58", "Pt 1.37 2.23 0.79", "Pt -1.37 -2.23 -0.79", "Pt 1.37 -2.23 -0.79", "Pt -1.37 2.23 0.79", "Pt -1.37 0.00 2.37", "Pt 1.36 0.00 -2.37", "Pt 1.37 0.00 2.37", "Pt -1.37 0.00 -2.37", "Pt -2.77 -2.26 1.60", "Pt 2.77 2.26 -1.60", "Pt 2.77 -2.26 1.60", "Pt -2.77 2.26 -1.60", "Pt 0.00 -2.26 -3.21", "Pt 0.00 2.26 3.21"]}}, "run_times": ["PBEsol relaxation of the host alone in the dipole's cell, with a search for lower electronic states, in our DFT code (744 atoms): 290 s on one H100.", "a search of a defect's sites and shapes, with the learned potential PET-MAD, 2 runs (288 to 744 atoms): 125 to 241 s each on 16 vCPUs (AMD EPYC).", "PBEsol relaxation of the defect in the dipole's cell, with a search for lower electronic states, in our DFT code, 6 runs (744 atoms): 234 to 245 s each on one H100.", "PBEsol single point of the host alone in the dipole's cell, on a finer mesh, in our DFT code (744 atoms): 273 s on one H100.", "PBEsol single point of the defect in the dipole's cell, on a finer mesh, in our DFT code, 3 runs (744 atoms): 177 to 268 s each on one H100.", "r²SCAN single point of the defect in the dipole's cell, with a search for lower electronic states, in our DFT code (744 atoms): 399 s on one H100.", "r²SCAN single point of the host alone in the dipole's cell, with a search for lower electronic states, in our DFT code (744 atoms): 395 s on one H100.", "RPBE single point of the defect in the dipole's cell, with a search for lower electronic states, in our DFT code (744 atoms): 227 s on one H100.", "RPBE single point of the host alone in the dipole's cell, with a search for lower electronic states, in our DFT code (744 atoms): 213 s on one H100.", "PBEsol relaxation of the host alone in the perfect supercell, with a search for lower electronic states, in our DFT code (288 atoms): 32 s on one H100.", "PBEsol relaxation of the defect in the perfect supercell, with a search for lower electronic states, in our DFT code (288 atoms): 34 s on one H100.", "PBEsol single point of the host alone in the perfect supercell, on a finer mesh, in our DFT code (288 atoms): 36 s on one H100.", "PBEsol single point of the defect in the perfect supercell, on a finer mesh, in our DFT code (288 atoms): 33 s on one H100.", "r²SCAN single point of the defect in the perfect supercell, with a search for lower electronic states, in our DFT code (288 atoms): 55 s on one H100.", "r²SCAN single point of the host alone in the perfect supercell, with a search for lower electronic states, in our DFT code (288 atoms): 52 s on one H100.", "RPBE single point of the defect in the perfect supercell, with a search for lower electronic states, in our DFT code (288 atoms): 30 s on one H100.", "RPBE single point of the host alone in the perfect supercell, with a search for lower electronic states, in our DFT code (288 atoms): 32 s on one H100."]}